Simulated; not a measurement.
{"film": "amorphous In–Ga–Zn oxide (In:Ga:Zn = 1:2:1)", "defect": "one H in an oxygen vacancy", "series": "Single H atoms in oxygen vacancies in amorphous In–Ga–Zn oxide (In:Ga:Zn = 1:2:1), from site to site", "method": "Plane-wave PAW DFT in our DFT code, at the one k-point (¼, ¼, ¼) and at the film's own fixed lattice. r²SCAN found the structures, with the middle of a smooth cutoff at 330 eV in the searches and then at 540 eV. HSE06, DD-PBE0 and HISS are single points at those structures, at 510 eV. DD-PBE0 has 1/ε∞ = 0.287 of exact exchange, by the film's calculated ε∞, and HISS is a double range-separated hybrid. An even number of electrons was relaxed without spin, and then tested for a lower magnetic state in r²SCAN, but in the hybrids only at saddles with a narrow gap. \"HSE06, relaxed\" is no single point, but has each structure converged again in HSE06. At each charge DFT relaxed starting structures about the site, and for a full shell that stayed there a learned potential proposed more. The lowest form at the site was taken, which needn't be the lowest in the cell. Where hops were searched, it then settled, step by step, into any lower minimum that it reaches with its electrons kept, either over less than 0.2 eV or, if that minimum is no hop away, by a way no higher than its lowest hop. Values are for the settled form unless they say otherwise. Only forms with the H on metal were searched, and a hydroxyl beside trapped electrons may lie lower. Further electrons count as the defect's if a metal within 4.2 Å of the H has a good share of them, so their trap may be a new bond beside it. Some starts at −1 moved metals or an O by 1 to 3 Å to make room for one, and how fast such a form arises is unknown. The learned potential followed up only the first round of those starts, and only where that gave a new or lower form. A hop moves an O or H by over 1.5 Å to another site, or changes what an H is bonded to. It keeps any trapped electrons at every minimum and saddle on its way, and in r²SCAN has a barrier back of at least 0.15 eV. Its barrier is r²SCAN's highest saddle over the start, with no zero-point energy or correction for images. Where it has several, those within 0.1 eV of that one were tested too, and some lower ones, as where its prefactor is large. Its rate adds the waiting time over any of them that lengthens the wait by a quarter or more in some method. An untested one may still be the slowest. A rate is along that one way, and counts no time in any minimum but the start. A hop's end may fall further. A single hop may be undone, so these aren't the activation energies of diffusion. Climbing-image nudged elastic bands (NEBs) ran towards the likeliest neighbouring minima. A saddle was sought at each hump, and any that converged was relaxed down both sides, until saddles, or NEBs with no hump, joined the two ends, or a few rounds had run. The lowest hops found are given, with each sort of end in turn. Rates are from harmonic transition-state theory with quantum modes and no thermal expansion, times Skodje and Truhlar's tunnelling factor for a parabolic barrier. A prefactor is one saddle's rate divided by exp(−barrier/kT), so it includes the zero-point energy, which the barrier leaves out. Every method's rate has r²SCAN's prefactor, in which any other mode within 15 cm⁻¹ of zero counts as 15. The modes are the whole cell's, at the lower cutoff. Structures and charges are r²SCAN's. In, Ga and Zn count as bonded to O within 2.65, 2.35 and 2.5 Å, and to H within 2.45, 2.2 and 2.25. A bond to O is broken or made if it passes that by 0.15 Å on both sides. Coordinates are in Å from the O, the vacant site, the H or the middle of two H.", "film's_making": "The film is modelled by 8 cubic, periodic and stoichiometric cells of 171 atoms, with no surface and no hydrogen of their own. A learned potential cooled each from a melt, at 10 K/ps from 1,900 to 700 K, at no pressure. r²SCAN relaxed the cells to zero pressure, though a cube keeps a shear stress of about 1 GPa, and aged them: it put a vacancy (neutral, and +2) or a proton at each O, or a hydride beside each metal atom, relaxed, undid that and relaxed again, and kept any form that was over 0.04 eV lower with no O–O or metal–metal bond. A wider search can still find lower ones. A sputtered or ALD film isn't made so, and its structure may differ.", "known_errors": "At 34 sites r²SCAN's search was repeated with twice the effort and another seed. Of their 50 lowest barriers, 37 stayed within 0.05 eV. The rest moved by a median of 24%, and three several-fold, mostly as the defect began in another form. At the full cutoff and with opposite finite differences, 12 hops' r²SCAN prefactors moved by 0.08 of a decade (root mean square; 20%), but the harmonic approximation itself wasn't tested. Converged again in cells eight times as large, in r²SCAN at the lower cutoff, 61 barriers moved by 0.10 eV (root mean square; 12% of their mean), and most where the defect rearranges the film widely. Nine more had saddles whose filled level lay over r²SCAN's conduction edge or within 0.3 eV of it, and at least four of those ionised. Even with their electrons kept at the defect, the nine fell by 25% on average (17% in HSE06 at those structures), and two by over 75%. At the same structures, 31 r²SCAN barriers differed in VASP by 0.05 eV (root mean square; 6%). Against the RPA at the same structures, 36 barriers of defects with H were on average 12% lower in r²SCAN, and 7 to 8% in HSE06 and DD-PBE0, while HISS's scattered by 12%. For 24 of bare vacancies, the root mean square difference was 5% in HSE06 and DD-PBE0, 10% in r²SCAN and 14% in HISS.", "lab_check": "We found no measured barrier or rate that is known to be this defect's, so these values are unchecked. Models of films' anneals and transistors' drift that were built on like calculations have missed their tests against measurements.", "cell": {"atoms": "In18 Ga36 Zn18 O99", "side_Å": 12.81, "film's_density_g/cm³": 5.66}, "site": "cell 7, site 89 (In2Ga), an O that was chosen at random, apart from its cell's others", "charges": [{"charge": "+1", "start": {"vacant_O_site_in_the_perfect_film": {"its_metals_(and_how_many_O_each_has)": "Ga at 1.82 Å (4 O), In at 2.11 Å (5 O), In at 2.16 Å (6 O)", "Bader_charge_e": -1.29, "electron's_potential_energy_over_the_mean_at_O_eV": 0.06}, "hydrogen_is": "H on metal", "hydrogen": [{"nearest_O_Å": 2.761, "its_metals": "Ga at 1.64 Å (3 O), In at 2.35 Å (4 O)", "Bader_charge_e": -0.47}]}, "search": "36 relaxations at neighbouring places, 17 NEBs and 20 saddles", "hops": [{"hop": "from H on metal to a hydroxyl", "saddles_on_the_way": 1, "H_moves_Å": [1.91], "film's_change": {"furthest_move": "Zn by 0.51 Å", "move_over_0.5_Å": "1 Zn"}, "saddle": {"its_unstable_mode_moves_most": "H", "hydrogen": [{"nearest_O_Å": 1.409, "next_O_Å": 2.67, "between_those_O_Å": 2.61, "nearest_O's_metals": "Zn at 2.13 Å (5 O), In at 2.23 Å (5 O), Ga at 2.26 Å (5 O), In at 2.41 Å (6 O)", "its_metals": "Ga at 1.87 Å (3 O), In at 2.28 Å (5 O)", "Bader_charge_e": 0.0}], "atoms_within_3.5_Å_of_the_moving_H_xyz": "H 0.00 0.00 0.00; O -0.21 -1.36 -0.29; Ga 1.04 1.54 0.12; In -0.62 -0.25 -2.18; Zn -1.11 -1.34 1.65; O 0.72 -1.40 2.16; O 1.55 -0.01 -2.27; O 2.64 0.63 0.61; O -2.66 -0.41 0.95; Ga 1.51 -2.33 0.82; In -2.34 1.76 0.84; Zn 3.11 -0.20 -1.08; O -2.81 -0.19 -1.80; O 0.85 2.99 1.42; O 1.61 2.87 -1.12", "imaginary_wavenumber_cm⁻¹": 1332}, "end": {"hydrogen_is": "a hydroxyl", "hydrogen": [{"nearest_O_Å": 0.971, "next_O_Å": 2.18, "between_those_O_Å": 2.66, "nearest_O's_metals": "In at 2.24 Å (5 O), In at 2.32 Å (6 O)", "Bader_charge_e": 0.54}], "trapped_electrons": {"of_the_highest_filled_level": "Ga with 3 O has 21% (and gains 0.76 e), In with 4 O has 12% (and gains 0.38 e)", "closest_of_those_metals": "Ga–In at 3.09 Å, against 3.50 in the perfect film"}}, "end_over_the_start_eV": {"r²SCAN": 0.42, "HSE06": 0.38, "DD-PBE0": 0.42, "HISS": 0.58, "HSE06, relaxed": 0.4}, "barrier_eV": {"r²SCAN": 1.25, "HSE06": 1.32, "DD-PBE0": 1.38, "HISS": 1.58, "HSE06, relaxed": 1.36}, "barrier's_range_across_methods": {"eV": 0.33, "percent_of_their_mean": 24}, "zero-point_change_eV": -0.09, "rates": {"100 °C": {"prefactor_THz": 1200.0, "log10_of_the_rate_per_second": {"r²SCAN": -1.8, "HSE06": -2.8, "DD-PBE0": -3.6, "HISS": -6.3, "HSE06, relaxed": -3.2}, "range_in_decades": 4.5, "H's_rate_over_D's": 4.2}, "250 °C": {"prefactor_THz": 320.0, "log10_of_the_rate_per_second": {"r²SCAN": 2.5, "HSE06": 1.8, "DD-PBE0": 1.2, "HISS": -0.7, "HSE06, relaxed": 1.5}, "range_in_decades": 3.2, "H's_rate_over_D's": 2.2}, "400 °C": {"prefactor_THz": 200.0, "log10_of_the_rate_per_second": {"r²SCAN": 4.9, "HSE06": 4.4, "DD-PBE0": 4.0, "HISS": 2.5, "HSE06, relaxed": 4.2}, "range_in_decades": 2.5, "H's_rate_over_D's": 1.8}}}, {"hop": "from H on metal to a hydroxyl", "saddles_on_the_way": 1, "H_moves_Å": [2.65], "film's_change": {"furthest_move": "O by 0.37 Å"}, "saddle": {"its_unstable_mode_moves_most": "H", "hydrogen": [{"nearest_O_Å": 1.428, "next_O_Å": 2.38, "between_those_O_Å": 3.16, "nearest_O's_metals": "Ga at 1.89 Å (4 O), In at 2.16 Å (5 O), In at 2.37 Å (5 O)", "its_metals": "Ga at 1.90 Å (3 O), In at 2.22 Å (5 O)", "Bader_charge_e": 0.02}], "atoms_within_3.5_Å_of_the_moving_H_xyz": "H 0.00 0.00 0.00; O -0.38 0.05 -1.37; Ga 1.23 -0.01 1.45; In -0.41 -2.13 -0.45; O 1.93 1.34 0.35; O 1.73 -1.76 -0.71; In -2.03 1.44 -1.27; Ga 0.71 0.33 -2.89; O -2.88 1.12 0.63; In -2.19 0.08 2.35; O -2.61 -1.93 -0.22; O -0.81 3.06 -0.83; O 1.02 1.29 2.90", "imaginary_wavenumber_cm⁻¹": 1390}, "end": {"hydrogen_is": "a hydroxyl", "hydrogen": [{"nearest_O_Å": 0.998, "next_O_Å": 1.84, "between_those_O_Å": 2.83, "nearest_O's_metals": "Ga at 1.90 Å (4 O), In at 2.23 Å (5 O), In at 2.60 Å (5 O)", "Bader_charge_e": 0.62}], "trapped_electrons": {"of_the_highest_filled_level": "Ga with 3 O has 22% (and gains 0.78 e), In with 4 O has 10% (and gains 0.32 e)", "closest_of_those_metals": "Ga–In at 3.15 Å, against 3.50 in the perfect film"}}, "end_over_the_start_eV": {"r²SCAN": 0.04, "HSE06": 0.02, "DD-PBE0": 0.08, "HISS": 0.29, "HSE06, relaxed": 0.05}, "barrier_eV": {"r²SCAN": 1.6, "HSE06": 1.66, "DD-PBE0": 1.72, "HISS": 1.93, "HSE06, relaxed": 1.69}, "barrier's_range_across_methods": {"eV": 0.33, "percent_of_their_mean": 19}, "zero-point_change_eV": -0.07, "rates": {"100 °C": {"prefactor_THz": 780.0, "log10_of_the_rate_per_second": {"r²SCAN": -6.7, "HSE06": -7.5, "DD-PBE0": -8.4, "HISS": -11.1, "HSE06, relaxed": -8.0}, "range_in_decades": 4.5, "H's_rate_over_D's": 5.0}, "250 °C": {"prefactor_THz": 190.0, "log10_of_the_rate_per_second": {"r²SCAN": -1.1, "HSE06": -1.7, "DD-PBE0": -2.3, "HISS": -4.3, "HSE06, relaxed": -2.0}, "range_in_decades": 3.2, "H's_rate_over_D's": 2.3}, "400 °C": {"prefactor_THz": 120.0, "log10_of_the_rate_per_second": {"r²SCAN": 2.1, "HSE06": 1.6, "DD-PBE0": 1.2, "HISS": -0.3, "HSE06, relaxed": 1.4}, "range_in_decades": 2.5, "H's_rate_over_D's": 1.8}}}, {"hop": "from H on metal to a hydroxyl", "saddles_on_the_way": 1, "H_moves_Å": [1.99], "film's_change": {"furthest_move": "Ga by 0.76 Å", "move_over_0.5_Å": "1 Ga", "bonds_broken": "1 Ga–O", "bonds_made": "1 Ga–O"}, "saddle": {"its_unstable_mode_moves_most": "H", "hydrogen": [{"nearest_O_Å": 1.488, "its_metals": "Ga at 1.74 Å (3 O), In at 2.40 Å (4 O)", "Bader_charge_e": -0.09}], "atoms_within_3.5_Å_of_the_moving_H_xyz": "H 0.00 0.00 0.00; O 0.64 1.06 0.83; Ga 1.16 -0.69 -1.10; In -2.38 -0.21 0.24; O 1.65 0.92 -1.86; Zn 1.86 2.06 -0.30; Zn 1.27 0.35 2.50; O -1.88 0.53 2.07; O 2.57 -1.44 -0.14; In -0.74 2.36 1.95; O -1.72 2.79 0.09", "imaginary_wavenumber_cm⁻¹": 1244}, "end": {"hydrogen_is": "a hydroxyl", "hydrogen": [{"nearest_O_Å": 0.975, "next_O_Å": 2.45, "between_those_O_Å": 2.81, "nearest_O's_metals": "Zn at 1.97 Å (4 O), Zn at 1.98 Å (4 O), In at 2.25 Å (6 O)", "Bader_charge_e": 0.52}], "trapped_electrons": {"of_the_highest_filled_level": "Ga with 3 O has 24% (and gains 0.82 e), In with 4 O has 7% (and gains 0.25 e), In with 5 O has 5% (and gains 0.19 e)", "closest_of_those_metals": "Ga–In at 2.82 Å, against 3.29 in the perfect film"}}, "end_over_the_start_eV": {"r²SCAN": 0.65, "HSE06": 0.58, "DD-PBE0": 0.6, "HISS": 0.7, "HSE06, relaxed": 0.61}, "barrier_eV": {"r²SCAN": 1.6, "HSE06": 1.68, "DD-PBE0": 1.73, "HISS": 1.88, "HSE06, relaxed": 1.7}, "barrier's_range_across_methods": {"eV": 0.28, "percent_of_their_mean": 16}, "zero-point_change_eV": -0.06, "rates": {"100 °C": {"prefactor_THz": 780.0, "log10_of_the_rate_per_second": {"r²SCAN": -6.7, "HSE06": -7.7, "DD-PBE0": -8.5, "HISS": -10.4, "HSE06, relaxed": -8.1}, "range_in_decades": 3.8, "H's_rate_over_D's": 3.4}, "250 °C": {"prefactor_THz": 310.0, "log10_of_the_rate_per_second": {"r²SCAN": -0.9, "HSE06": -1.7, "DD-PBE0": -2.2, "HISS": -3.6, "HSE06, relaxed": -1.9}, "range_in_decades": 2.7, "H's_rate_over_D's": 2.0}, "400 °C": {"prefactor_THz": 230.0, "log10_of_the_rate_per_second": {"r²SCAN": 2.4, "HSE06": 1.8, "DD-PBE0": 1.4, "HISS": 0.3, "HSE06, relaxed": 1.6}, "range_in_decades": 2.1, "H's_rate_over_D's": 1.7}}}]}], "note_on_the_runs": "A run of rough relaxations has up to four, with the time of all and the steps of the longest.", "run_times": ["rough r²SCAN relaxations of a search, in our DFT code, 9 runs (171 atoms): 283 to 548 s each on 8 vCPUs (AMD EPYC).", "rough r²SCAN bands, with their saddles and descents, in our DFT code, 17 runs (171 atoms): 460 to 1,335 s each on 8 vCPUs (AMD EPYC).", "r²SCAN saddle search and single point, in our DFT code, 3 runs (171 atoms): 241 to 297 s each on 8 vCPUs (AMD EPYC).", "single points in HSE06, DD-PBE0, HISS, with the search for lower states, in our DFT code, 6 runs (171 atoms): 38 to 57 s each on one H200.", "HSE06 saddle search and single point, in our DFT code, 3 runs (171 atoms): 27 to 37 s each on one H200.", "r²SCAN relaxation and single point, in our DFT code, 3 runs (171 atoms): 200 to 247 s each on 8 vCPUs (AMD EPYC).", "HSE06 relaxation and single point, in our DFT code, 3 runs (171 atoms): 22 to 27 s each on one H200.", "the whole cell's rough r²SCAN force constants, by finite differences, in our DFT code, 4 runs (171 atoms): 172 to 219 s each on one H200."]}